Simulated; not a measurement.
{"series": "Wet etching by H₃O⁺ (hydrolysis), with 3 further water molecules: Si–H on cages cut from silicon", "what_changes": "the site", "about": "These values are gathered from the members' own records, and the series may have further members that aren't given here. A pair of members is compared in the methods that have both. The methods disagree on it if two put it in opposite orders, each by more than any stated margin, and it's otherwise too close to tell if one is within that margin. Signs are counted likewise. A percentage is null where the mean size is within the margin. Agreement between methods doesn't show that they're right.", "quantities": [{"quantity": "the free-energy barrier at 25 °C, in kJ/mol, as the largest rise from the separate reactants, their complex or an intermediate", "methods_and_checks": ["Each cluster is a free molecule, whose name gives the bond that breaks after a dash, or as atoms 1 and 2 of its SMILES, and one step's rate isn't a film's etch rate. The functionals' values are def2-TZVPD single points by PySCF 2.15.1, in SMD water unless another continuum is named, on B3LYP-D4's structures, which a learned potential proposed, and with B3LYP-D4's vibrations. Any CCSD(T) is Psi4 1.11's DLPNO, with MP2's correction to the basis limit and ωB97M-V's solvation. The separate reactants are the cluster alone, and the etchant with its waters, each at 1 mol/L but for water, which is pure. Every method's barrier is along the path whose top is the lowest found by ωB97M-V, though it may start from a minimum beside that path, and every method's highest free energy is on that same path, which needn't be the lowest by the other methods. These calculations missed their check against measurements. ωB97M-V's barriers are 13 kJ/mol (17%) off on average for molecules in water, and order 49 of 53 clearly different pairs rightly, but its differences are about as far off as the measured ones are large. Against films' etch rates it's 27 kJ/mol (30%) off for Si, Ge and their compounds, and 44 (54%) too low for metals' oxides. It orders only 24 of 35 clear pairs of films rightly, and wrongly makes nitride faster than silica in dilute HF, and Ge slower than Si in H₂O₂.", "H₃O⁺ has to stay beside the bond, and one of its own few waters attacks, so its barrier is probably higher than in a bath. ", "Water's own path also runs in such a bath, so a barrier above water's doesn't mean that this etchant slows the step."], "members": [{"member": "Si–H at a corner of a ten-atom cage cut from silicon and capped with H, as on a (111) face", "note": "Direct.", "ωB97M-V": 188.9, "PBE0-D3(BJ)": 174.2, "r²SCAN-D4": 165.0, "LC-ωPBE-D3(BJ)": 192.1, "ωB97M-V in C-PCM": 197.2}, {"member": "SiH–H on an edge of a ten-atom cage cut from silicon and capped with H, as on a (100) face", "note": "Direct.", "PBE0-D3(BJ)": 128.9, "r²SCAN-D4": 126.1, "LC-ωPBE-D3(BJ)": 131.9, "ωB97M-V in C-PCM": 140.6}, {"member": "Si(OH)–H on an edge of a ten-atom cage cut from silicon and capped with H, as on a (100) face", "note": "Direct.", "PBE0-D3(BJ)": 111.6, "r²SCAN-D4": 106.9, "LC-ωPBE-D3(BJ)": 115.4, "ωB97M-V in C-PCM": 131.5}, {"member": "Si–H on the dimer of a nine-atom cage cut from Si(100) and capped with H", "note": "Direct.", "ωB97M-V": 175.3, "PBE0-D3(BJ)": 163.2, "r²SCAN-D4": 155.4, "LC-ωPBE-D3(BJ)": 178.4, "ωB97M-V in C-PCM": 185.1}]}, {"quantity": "the path's highest free energy above the separate reactants at 25 °C, in kJ/mol", "methods_and_checks": ["Each cluster is a free molecule, whose name gives the bond that breaks after a dash, or as atoms 1 and 2 of its SMILES, and one step's rate isn't a film's etch rate. The functionals' values are def2-TZVPD single points by PySCF 2.15.1, in SMD water unless another continuum is named, on B3LYP-D4's structures, which a learned potential proposed, and with B3LYP-D4's vibrations. Any CCSD(T) is Psi4 1.11's DLPNO, with MP2's correction to the basis limit and ωB97M-V's solvation. The separate reactants are the cluster alone, and the etchant with its waters, each at 1 mol/L but for water, which is pure. Every method's barrier is along the path whose top is the lowest found by ωB97M-V, though it may start from a minimum beside that path, and every method's highest free energy is on that same path, which needn't be the lowest by the other methods. These calculations missed their check against measurements. ωB97M-V's barriers are 13 kJ/mol (17%) off on average for molecules in water, and order 49 of 53 clearly different pairs rightly, but its differences are about as far off as the measured ones are large. Against films' etch rates it's 27 kJ/mol (30%) off for Si, Ge and their compounds, and 44 (54%) too low for metals' oxides. It orders only 24 of 35 clear pairs of films rightly, and wrongly makes nitride faster than silica in dilute HF, and Ge slower than Si in H₂O₂.", "H₃O⁺ has to stay beside the bond, and one of its own few waters attacks, so its barrier is probably higher than in a bath. ", "Water's own path also runs in such a bath, so a barrier above water's doesn't mean that this etchant slows the step."], "members": [{"member": "Si–H at a corner of a ten-atom cage cut from silicon and capped with H, as on a (111) face", "ωB97M-V": 188.9, "PBE0-D3(BJ)": 174.2, "r²SCAN-D4": 165.0, "LC-ωPBE-D3(BJ)": 192.1, "ωB97M-V in C-PCM": 197.2}, {"member": "SiH–H on an edge of a ten-atom cage cut from silicon and capped with H, as on a (100) face", "PBE0-D3(BJ)": 128.9, "r²SCAN-D4": 126.1, "LC-ωPBE-D3(BJ)": 131.9, "ωB97M-V in C-PCM": 140.6}, {"member": "Si(OH)–H on an edge of a ten-atom cage cut from silicon and capped with H, as on a (100) face", "PBE0-D3(BJ)": 111.6, "r²SCAN-D4": 106.9, "LC-ωPBE-D3(BJ)": 115.4, "ωB97M-V in C-PCM": 131.5}, {"member": "Si–H on the dimer of a nine-atom cage cut from Si(100) and capped with H", "ωB97M-V": 175.3, "PBE0-D3(BJ)": 163.2, "r²SCAN-D4": 155.4, "LC-ωPBE-D3(BJ)": 178.4, "ωB97M-V in C-PCM": 185.1}]}]}